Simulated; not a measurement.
{"formula": "Gd3AgGeS7", "space_group": "P6_3", "property": "magnetic ordering temperature, exchange couplings and magnons", "method": {"name": "r²SCAN fit to collinear orders' energies, with a classical Monte Carlo", "program": "The DFT code and UppASD 6.0.2", "known_error": "Our tests had too few crystals with such spins to give its error."}, "notes": ["These values belong to the calculated collinear order, which may well not be the real one, and another order would have others.", "The couplings are from the energies of collinear orders, with the relaxed crystal held. 22 runs were made, in cells of up to 48 atoms. The k-meshes have 12 to 36 points.", "The model leaves out anisotropy, which can hold a collinear order against a small gain.", "The Curie–Weiss temperature is much rougher than an ordering temperature, and can have the wrong sign where couplings compete.", "A coupling's neighbours are the number of such pairs that an atom of its first site has, on average.", "With the same couplings, quantum spins S would have mean-field and Curie–Weiss temperatures (S + 1)/S times as large as these classical ones.", "The model leaves out the spins' dipolar energy, which matters where they order at a few kelvin.", "The remaining notes are on the crystal's structure and ground state.", "The gap in r²SCAN is typically 20 to 30% too narrow, by our tests.", "r²SCAN can choose the wrong magnetic order, or give one to a crystal that really has none."], "caution": "Some of these results are doubtful; see the notes after them.", "structure": {"cell": {"a": 10.116, "c": 5.771}, "sites": [["Ag", "2a", 0, 0, 0], ["Gd", "6c", 0.1294, 0.3602, 0.4217], ["Ge", "2b", "1/3", "2/3", 0.8359], ["S", "2b", "1/3", "2/3", 0.2141], ["S", "6c", 0.1013, 0.2724, 0.9505], ["S", "6c", 0.1042, 0.5835, 0.6769]], "relaxed_in": "r²SCAN", "starting_structure": "a guess, made by putting other elements into another crystal's structure, and relaxing or resizing it with learned potentials"}, "values": {"curie_temperature_K": null, "mean_field_temperature_K": null, "curie_weiss_temperature_K": -3.4, "model_keeps_the_order": false, "magnon_bandwidth_meV": null, "mean_spins_with_what_they_induce_μB": {"Gd": 7.0}, "chief_couplings": [{"pair": "Gd–Gd", "distance_Å": 4.31, "neighbours": 2, "spins": "67% opposed", "J_meV": -0.12}, {"pair": "Gd–Gd", "distance_Å": 4.31, "neighbours": 2, "spins": "67% opposed", "J_meV": 0.06}, {"pair": "Gd–Gd", "distance_Å": 4.73, "neighbours": 2, "spins": "67% opposed", "J_meV": 0.24}, {"pair": "Gd–Gd", "distance_Å": 5.54, "neighbours": 2, "spins": "67% opposed", "J_meV": -0.29}, {"pair": "Gd–Gd", "distance_Å": 5.77, "neighbours": 2, "spins": "parallel", "J_meV": -0.29}, {"pair": "Gd–Gd", "distance_Å": 7.02, "neighbours": 2, "spins": "parallel", "J_meV": 0.01}, {"pair": "Gd–Gd", "distance_Å": 7.16, "neighbours": 2, "spins": "parallel", "J_meV": 0.03}, {"pair": "Gd–Gd", "distance_Å": 7.46, "neighbours": 2, "spins": "67% opposed", "J_meV": -0.02}, {"pair": "Gd–Gd", "distance_Å": 7.77, "neighbours": 2, "spins": "67% opposed", "J_meV": -0.01}, {"pair": "Gd–Gd", "distance_Å": 8.41, "neighbours": 2, "spins": "67% opposed", "J_meV": -0.05}]}, "ground_state": {"method": "r²SCAN", "program": "dft", "energy_above_hull_meV_per_atom": 0, "magnetic_order": "ferrimagnetic", "kind_of_order_is_decided_in_this_method": false}, "notes_on_the_results": {"notes": ["They are fitted to E = −Σ J e·e over pairs of unit vectors, so a positive J favours parallel spins. There are 15 couplings, out to 8.4 Å, which take in those of longer bonds. Of the couplings, 5 are too small to tell from none, and taken as none. The fit has no separate term for 2 bonds within that reach, the shortest at 7.46 Å, so their couplings are either missing or taken in by others. The fit misses the energies by 0.01 meV per spin, where those energies span 1.3 meV per spin. One of the orders lies 0.84 meV per spin below the calculated order.", "All of one atom's couplings add up to: Gd −0.38 meV. In such a sum each counts as positive where it favours this order. In the model, parallel spins lie 0.25 meV per spin above this order, with the structure held.", "Cooled in UppASD, the model ends in a spiral or canted state, 0.95 meV per spin below this order. In that state the Gd–Gd pairs at 4.73 Å that are opposed in this order have a mean cosine of +0.79, and the Gd–Gd pairs at 5.77 Å that are parallel in this order have a mean cosine of −1.00.", "In a classical Monte Carlo (UppASD) the cooled state orders at 3.0 K, against 6.0 K in mean field. Since that state isn't the collinear order that was calculated, neither of its temperatures is given as a value. In a ferrimagnet the Curie–Weiss temperature describes only the susceptibility far above the transition, and says little about the transition itself.", "The remaining notes are on the crystal's structure and ground state.", "The magnetic order is undecided, since the lowest states are too close to rank with confidence."]}, "run_times": {"this_property": ["r²SCAN single point, 21 runs (spin-polarised): from 10 s (24 atoms, 36 k-points) to 81 s (48 atoms, 18 k-points) on 16 vCPUs, summing to 15 min.", "r²SCAN single point (24 atoms, 36 k-points, spin-polarised): 1.8 min on 4 vCPUs (Intel Xeon).", "UppASD, classical Heisenberg Monte Carlo temperature scan with the model's ground state (6 spins and 60 couplings per cell, supercells of some thousands of spins): 34 s on 16 vCPUs (AMD EPYC).", "Together these used 4.3 vCPU-hours."]}}